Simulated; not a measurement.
{"formula": "Y4SnBi2", "space_group": "I-42d", "property": "magnetic ordering temperature, exchange couplings and magnons", "method": {"name": "r²SCAN linear response, with a classical Monte Carlo", "program": "The DFT code and UppASD 6.0.2"}, "notes": ["The spins are turned slightly, with all the electrons free to relax, and the energy is mapped on E = −Σ J e·e over pairs of unit vectors, so a positive J favours parallel spins.", "The Curie–Weiss temperature is much rougher than an ordering temperature, and can have the wrong sign where couplings compete.", "A coupling's neighbours are the number of such pairs that an atom of its first site has, on average.", "The values leave out spin–orbit coupling.", "The remaining notes are on the crystal's structure and ground state.", "r²SCAN+rVV10 can give a metal moments that are too large, or that the real one lacks, and can choose the wrong order."], "caution": "Some of these results are doubtful; see the notes after them.", "values": {"curie_temperature_K": 366, "mean_field_temperature_K": 444, "curie_weiss_temperature_K": 444, "model_keeps_the_order": true, "magnon_bandwidth_meV": 682, "spin_wave_stiffness_meV_Å2": 1930, "exchange_stiffness_pJ_per_m": 7.6, "mean_spins_with_what_they_induce_μB": {"Y": 0.5}, "chief_couplings": [{"pair": "Y–Y", "distance_Å": 3.5, "neighbours": 1, "J_meV": 16.8}, {"pair": "Y–Y", "distance_Å": 3.62, "neighbours": 1, "J_meV": 25.4}, {"pair": "Y–Y", "distance_Å": 3.62, "neighbours": 1, "J_meV": 13.0}, {"pair": "Y–Y", "distance_Å": 4.04, "neighbours": 2, "J_meV": 2.9}, {"pair": "Y–Y", "distance_Å": 4.38, "neighbours": 2, "J_meV": 5.2}, {"pair": "Y–Y", "distance_Å": 4.44, "neighbours": 2, "J_meV": 5.7}, {"pair": "Y–Y", "distance_Å": 4.58, "neighbours": 2, "J_meV": 3.5}]}, "structure": {"cell": {"a": 9.288, "c": 9.4}, "sites": [["Y", "16e", 0.0718, 0.1814, 0.2982], ["Sn", "4a", 0, 0, 0], ["Bi", "8d", 0.38, 0.25, 0.125]], "relaxed_in": "r²SCAN+rVV10", "starting_structure": "a guess, made by putting other elements into another crystal's structure, and relaxing or resizing it with learned potentials"}, "ground_state": {"method": "r²SCAN+rVV10", "program": "dft", "energy_above_hull_meV_per_atom": 48, "magnetic_order": "ferromagnetic"}, "notes_on_the_results": {"notes": ["No d or f shell in it has a moment of over 0.25 μB, so the model takes the atoms with the largest moments for its spins. Such moments needn't act as rigid spins, so its temperatures may be far off.", "In this calculation it is a metal.", "All of one atom's couplings add up to: Y +115 meV. The model fades them out between 12 and 24 Å, and each sum is of the faded ones, though the chief couplings are given whole.", "In the model this order is stable against every small turn, so no spiral, canting or other order lies lower.", "Moments this small change their size as they turn, which the model leaves out, so the temperatures may be wrong by a factor of two or more.", "The magnons are from linear spin-wave theory without anisotropy. The higher magnons would be broadened by the electrons' spin flips. The model holds these small moments at a fixed size, so its magnons may be far off.", "The response is on a k-mesh of 216 points, with a smearing of 0.1 eV.", "A metal's distant couplings converge slowly. In our test on 142 metals of up to 16 atoms, by the force theorem, a k-mesh 1.5 times as fine, with the couplings faded out by 36 Å, changed the mean-field temperature by a median 1%. It changed those stiffnesses and magnon speeds that we would give as values by a median 3%, and one in ten by over 14%, and it reversed the order's stability against small turns in 9 of the metals."]}, "run_times": {"this_property": ["r²SCAN single point (14 atoms, 32 k-points, spin-polarised, light settings): 26 s on 4 vCPUs (Intel Xeon).", "r²SCAN single point with exchange couplings (14 atoms, 6×6×6 k-mesh, spin-polarised): 10 min on 16 vCPUs (Intel Xeon).", "UppASD, classical Heisenberg Monte Carlo temperature scan with the model's ground state and spin waves (8 spins and 4,524 couplings per cell, supercells of some thousands of spins): 7.2 min on 2 vCPUs (AMD EPYC).", "Together these used 3.0 vCPU-hours."]}}